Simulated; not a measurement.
{"series": "The ideal strength of D0a crystals in shear on (0 1 0) along [0 0 1]", "what_changes": "the crystal", "about": "These values are gathered from the members' own records, and the series may have further members that aren't given here. A pair of members is compared in the methods that have both. The methods disagree on it if two put it in opposite orders, each by more than any stated margin, and it's otherwise too close to tell if one is within that margin. Signs are counted likewise. A percentage is null where the mean size is within the margin. Agreement between methods doesn't show that they're right.", "quantities": [{"quantity": "the peak stress, in GPa", "methods_and_checks": ["The ideal strength is the first peak of the true stress against the engineering strain, along a path that keeps the cell's periodicity and the symmetry that the load leaves. It is an upper bound for a crystal with no defects, and real ones usually fail far below it. Each functional followed its own path in VASP 6.6.1 (a patched build). On the cases calculated so far, the main method missed its check against published measurements, most of them taken from abstracts or at second hand: a crystal's lowest limit in shear differed from the stress at an indenter's first pop-in by 38% (1.9 GPa) at the median of 22 crystals, and was the higher in 12, and the order was right in 83% of the pairs whose measurements differ by over 30%."], "members": [{"member": "D0a Cu3Sn", "r2SCAN": 4.8, "PBEsol": 4.86, "RPBE": 3.76}, {"member": "D0a Ag3Sn", "r2SCAN": 2.2, "PBEsol": 2.48, "RPBE": 1.68}], "agreement": {"margin": 0.2, "all methods": {"on_each_member's_sign": {"agree": 2, "disagree": 0}, "on_each_pair's_order": {"agree": 1, "disagree": 0}}, "PBEsol against r2SCAN": {"on_each_member's_sign": {"agree": 2, "disagree": 0}, "on_each_pair's_order": {"agree": 1, "disagree": 0}, "mean_difference": 0.17, "mean_absolute_difference_as_percent_of_the_mean_size": 4.9, "mean_absolute_difference_in_changes_between_members_as_percent_of_their_mean_size": 8.5}, "RPBE against r2SCAN": {"on_each_member's_sign": {"agree": 2, "disagree": 0}, "on_each_pair's_order": {"agree": 1, "disagree": 0}, "mean_difference": -0.78, "mean_absolute_difference_as_percent_of_the_mean_size": 22.3, "mean_absolute_difference_in_changes_between_members_as_percent_of_their_mean_size": 20.0}}}, {"quantity": "the strain at the peak, in per cent", "methods_and_checks": ["The ideal strength is the first peak of the true stress against the engineering strain, along a path that keeps the cell's periodicity and the symmetry that the load leaves. It is an upper bound for a crystal with no defects, and real ones usually fail far below it. Each functional followed its own path in VASP 6.6.1 (a patched build). On the cases calculated so far, the main method missed its check against published measurements, most of them taken from abstracts or at second hand: a crystal's lowest limit in shear differed from the stress at an indenter's first pop-in by 38% (1.9 GPa) at the median of 22 crystals, and was the higher in 12, and the order was right in 83% of the pairs whose measurements differ by over 30%."], "members": [{"member": "D0a Cu3Sn", "r2SCAN": 12.2, "PBEsol": 12.2, "RPBE": 12.1}, {"member": "D0a Ag3Sn", "r2SCAN": 10.5, "PBEsol": 11.6, "RPBE": 10.5}], "agreement": {"margin": 2.0, "all methods": {"on_each_member's_sign": {"agree": 2, "disagree": 0}, "on_each_pair's_order": {"agree": 0, "disagree": 0, "too_close_to_tell": 1}}, "PBEsol against r2SCAN": {"on_each_member's_sign": {"agree": 2, "disagree": 0}, "on_each_pair's_order": {"agree": 0, "disagree": 0, "too_close_to_tell": 1}, "mean_difference": 0.55, "mean_absolute_difference_as_percent_of_the_mean_size": 4.8, "mean_absolute_difference_in_changes_between_members_as_percent_of_their_mean_size": null}, "RPBE against r2SCAN": {"on_each_member's_sign": {"agree": 2, "disagree": 0}, "on_each_pair's_order": {"agree": 0, "disagree": 0, "too_close_to_tell": 1}, "mean_difference": -0.05, "mean_absolute_difference_as_percent_of_the_mean_size": 0.4, "mean_absolute_difference_in_changes_between_members_as_percent_of_their_mean_size": null}}}]}